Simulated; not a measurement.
{"title": "Ordered monolayers of R–SH (R = 12,12,12-trifluorododecyl) on bare Ag(111)", "method": "Plane-wave PAW DFT in VASP 6.6.1, at 0 K with no vibrations. rev-vdW-DF2 relaxed the structures, and r²SCAN+rVV10, optB88-vdW and BEEF-vdW are single points on those. The three vdW-DFs use VASP's recommended PAW datasets at 500 eV, and r²SCAN+rVV10 harder ones at 600 eV. The single points have real-space projectors, a dipole correction and on a metal a finer mesh of k-points than the relaxations. Smearing is Gaussian, of 0.15 eV on a metal and otherwise 0.03, and energies are extrapolated to none. At each density, rigid molecules with extended chains were packed from random starts, the learned potential PET-MAD-S with D3 relaxed and varied the best of those, and DFT relaxed the lowest few. The free molecule is the lowest of up to four conformers, with its chain extended.", "known_errors": "This kind of calculation missed our marks against measured monolayers, each of which was compared at its measured density, or else at the one with the lowest energy per molecule. For 33 layers the change of work function was off by 0.5 to 0.6 eV (69 to 87%, by the functional), mostly too negative, which is about as poor as guessing one value. Only 8 of those were measured from a clean face, and there rev-vdW-DF2 was off by 0.4 eV (56%). The tilts of 22 were off by 23° (109%), mostly too large. The thicknesses of 13 were off by 18%, and the densities of 18 by 19%, both mostly too small. The energies are unchecked. A second, harder search of 55 random layers found a packing over 0.1 eV lower for 3 of them, by up to 0.3 eV (16%). It moved their changes of work function, which depend strongly on the packing, by about 0.14 eV (12%) on average, and by up to 1.6 eV. Finer k-points moved 16 layers' energies by at most 0.02 eV (0.3% on average). The layer is a perfect crystal with at most three molecules in its cell, on a flat face. So small a cell can space the heads unevenly, which overstates a layer's crowding. A real layer has disordered chains, domains and pinholes, and may rebuild the face, as thiolates do on Cu, Ag and Au by binding adatoms. The search started from the stated form of the head, with acidic protons free to move, so another form may be lower. No barrier to forming the layer, or to its falling apart, was calculated. The energies leave out the entropy that a gas loses on binding, and any solvent, so they don't by themselves say which density forms. ", "face": {"name": "bare Ag(111)", "made": "The slab was cut from the bulk crystal, with 4 atomic layers. The lowest 2 are held at the bulk's places. It keeps the lattice constants of r²SCAN+rVV10, and was relaxed again in each layer's own cell."}, "molecule": {"formula": "C₁₂H₂₃F₃S", "smiles": "SCCCCCCCCCCCC(F)(F)F", "R": "12,12,12-trifluorododecyl"}, "equation": "R–SH → RS* + ½ H₂", "notation": "* marks what is on the face, and a negative energy is downhill from the clean face and the gas. A tilt is from the face's normal, and the thickness runs from the clean face's highest atom to each molecule's highest, both other than H, and is averaged over the cell's molecules. The change of work function is that of the vacuum level over the face, against that under the slab.", "layers": [{"molecules_per_nm²": 4.63, "area_per_molecule_Å²": 21.6, "molecules_in_the_cell": 1, "k_points": "10×10", "energy_of_the_equation_per_molecule_eV": {"rev-vdW-DF2": -1.69, "r²SCAN+rVV10": -1.89, "optB88-vdW": -2.15, "BEEF-vdW": -1.09}, "energy_per_area_in_rev-vdW-DF2_eV_per_nm²": -7.8, "change_of_work_function_eV": {"rev-vdW-DF2": 0.61, "r²SCAN+rVV10": 0.7, "optB88-vdW": 0.63, "BEEF-vdW": 0.86}, "work_function_of_the_clean_slab_eV": {"rev-vdW-DF2": 4.77, "r²SCAN+rVV10": 4.53, "optB88-vdW": 4.8, "BEEF-vdW": 4.65}, "tilt_of_each_tail_degrees": [37], "thickness_Å": 15.6, "gauche_bonds_within_the_cell's_tails": 0, "each_molecule's_bonds_to_the_face_Å": ["S–Ag 2.52, S–Ag 2.52, S–Ag 2.89"], "packings_relaxed_with_the_potential": 54, "DFT's_other_packings_above_it_eV_per_molecule": [0.05, 0.06]}, {"molecules_per_nm²": 3.97, "area_per_molecule_Å²": 25.2, "molecules_in_the_cell": 2, "k_points": "4×9", "energy_of_the_equation_per_molecule_eV": {"rev-vdW-DF2": -1.67, "r²SCAN+rVV10": -1.89, "optB88-vdW": -2.12, "BEEF-vdW": -1.06}, "energy_per_area_in_rev-vdW-DF2_eV_per_nm²": -6.6, "change_of_work_function_eV": {"rev-vdW-DF2": 0.41, "r²SCAN+rVV10": 0.49, "optB88-vdW": 0.44, "BEEF-vdW": 0.63}, "work_function_of_the_clean_slab_eV": {"rev-vdW-DF2": 4.8, "r²SCAN+rVV10": 4.55, "optB88-vdW": 4.81, "BEEF-vdW": 4.67}, "tilt_of_each_tail_degrees": [47, 47], "thickness_Å": 13.6, "gauche_bonds_within_the_cell's_tails": 0, "each_molecule's_bonds_to_the_face_Å": ["S–Ag 2.53, S–Ag 2.59, S–Ag 2.71", "S–Ag 2.51, S–Ag 2.53"], "packings_relaxed_with_the_potential": 80, "DFT's_other_packings_above_it_eV_per_molecule": [0.0, 0.08]}, {"molecules_per_nm²": 3.47, "area_per_molecule_Å²": 28.8, "molecules_in_the_cell": 1, "k_points": "7×8", "energy_of_the_equation_per_molecule_eV": {"rev-vdW-DF2": -1.72, "r²SCAN+rVV10": -1.89, "optB88-vdW": -2.15, "BEEF-vdW": -1.21}, "energy_per_area_in_rev-vdW-DF2_eV_per_nm²": -6.0, "change_of_work_function_eV": {"rev-vdW-DF2": 0.41, "r²SCAN+rVV10": 0.5, "optB88-vdW": 0.45, "BEEF-vdW": 0.62}, "work_function_of_the_clean_slab_eV": {"rev-vdW-DF2": 4.81, "r²SCAN+rVV10": 4.56, "optB88-vdW": 4.82, "BEEF-vdW": 4.68}, "tilt_of_each_tail_degrees": [52], "thickness_Å": 12.5, "gauche_bonds_within_the_cell's_tails": 0, "each_molecule's_bonds_to_the_face_Å": ["S–Ag 2.51, S–Ag 2.52"], "packings_relaxed_with_the_potential": 61, "DFT's_other_packings_above_it_eV_per_molecule": [0.03, 0.12]}], "between_the_densities": {"molecules_per_nm²_with_the_lowest_energy_per_molecule": {"rev-vdW-DF2": 3.47, "r²SCAN+rVV10": 3.47, "optB88-vdW": 3.47, "BEEF-vdW": 3.47}, "one_density_is_within_0.05_eV_of_the_lowest_in_every_method": true, "energy_of_each_added_molecule_eV": {"from 3.47 to 3.97 per nm²": {"rev-vdW-DF2": -1.3, "r²SCAN+rVV10": -1.9, "optB88-vdW": -1.9, "BEEF-vdW": 0.0}, "from 3.97 to 4.63 per nm²": {"rev-vdW-DF2": -1.8, "r²SCAN+rVV10": -1.9, "optB88-vdW": -2.3, "BEEF-vdW": -1.3}}, "note": "An added molecule's energy is a small difference between two layers, which magnifies their errors several times."}, "structure_of_one_layer": {"molecules_per_nm²": 3.97, "cell_Å": [[-10.089, -2.496, 0.0], [0.0, -4.993, 0.0], [0.0, 0.0, 42.0]], "atoms_Å": ["Ag -2.88 -3.33 1.00 held", "Ag -1.44 -4.16 3.35 held", "Ag -0.03 -5.01 5.71", "Ag -8.69 -3.38 8.03", "Ag 0.00 -3.33 1.00 held", "Ag -8.65 -6.66 3.35 held", "Ag -7.23 -2.50 5.72", "Ag -5.78 -3.35 8.12", "Ag -1.44 -0.83 1.00 held", "Ag 0.00 -1.66 3.35 held", "Ag -8.67 -5.04 5.76", "Ag -7.23 -5.80 8.15", "Ag -7.21 -5.82 1.00 held", "Ag -5.77 -1.66 3.35 held", "Ag -4.35 -2.51 5.71", "Ag -2.96 -3.30 8.05", "Ag -8.65 -3.33 1.00 held", "Ag -7.21 -4.16 3.35 held", "Ag -5.80 -4.98 5.73", "Ag -4.33 -5.81 8.02", "Ag -5.77 -3.33 1.00 held", "Ag -4.32 -4.16 3.35 held", "Ag -2.88 -5.01 5.72", "Ag -1.45 -0.92 8.13", "Ag -4.32 -5.82 1.00 held", "Ag -2.88 -1.66 3.35 held", "Ag -1.46 -2.49 5.72", "Ag -0.02 -3.37 8.11", "S -1.44 0.70 10.07", "C -0.13 0.74 11.38", "C 0.29 -0.64 11.84", "C 1.28 -0.53 13.01", "C 1.81 -1.87 13.51", "C 2.80 -1.71 14.67", "C 3.33 -3.03 15.21", "C 4.32 -2.84 16.36", "C 4.86 -4.15 16.93", "C 5.82 -3.94 18.09", "C 6.29 -5.25 18.73", "C 7.16 -4.99 19.96", "C 7.62 -6.23 20.65", "F 8.43 -5.97 21.72", "F 6.58 -6.99 21.12", "F 8.35 -7.05 19.81", "H -0.58 1.31 12.20", "H 0.74 1.30 11.00", "H 0.76 -1.19 11.00", "H -0.60 -1.23 12.14", "H 2.13 0.10 12.69", "H 0.79 0.00 13.85", "H 0.97 -2.52 13.83", "H 2.30 -2.40 12.67", "H 2.30 -1.15 15.49", "H 3.64 -1.07 14.34", "H 2.49 -3.66 15.55", "H 3.82 -3.59 14.39", "H 5.17 -2.21 16.02", "H 3.83 -2.27 17.17", "H 4.01 -4.78 17.26", "H 5.36 -4.72 16.12", "H 5.33 -3.32 18.86", "H 6.70 -3.36 17.75", "H 5.41 -5.85 19.02", "H 6.85 -5.85 17.99", "H 8.06 -4.42 19.69", "H 6.61 -4.39 20.71", "S -6.73 -2.25 10.17", "C -5.28 -1.92 11.25", "C -4.74 -3.23 11.82", "C -3.68 -3.02 12.90", "C -3.19 -4.35 13.50", "C -2.21 -4.18 14.66", "C -1.72 -5.51 15.23", "C -0.74 -5.34 16.39", "C -0.24 -6.66 16.98", "C 0.73 -6.46 18.14", "C 1.22 -7.76 18.77", "C 2.13 -7.50 19.97", "C 2.59 -8.73 20.68", "F 3.44 -8.45 21.71", "F 1.56 -9.47 21.20", "F 3.28 -9.58 19.83", "H -5.64 -1.25 12.05", "H -4.50 -1.38 10.69", "H -4.33 -3.84 11.00", "H -5.59 -3.80 12.24", "H -2.82 -2.47 12.47", "H -4.08 -2.38 13.71", "H -4.07 -4.93 13.85", "H -2.73 -4.96 12.69", "H -2.69 -3.59 15.46", "H -1.34 -3.58 14.33", "H -2.59 -6.11 15.56", "H -1.24 -6.10 14.43", "H 0.13 -4.74 16.06", "H -1.22 -4.74 17.19", "H -1.11 -7.25 17.33", "H 0.24 -7.26 16.19", "H 0.25 -5.84 18.93", "H 1.60 -5.87 17.80", "H 0.35 -8.37 19.09", "H 1.76 -8.36 18.01", "H 3.03 -6.94 19.67", "H 1.61 -6.88 20.72"]}, "run_times": ["rev-vdW-DF2 relaxation of a molecule in VASP, with the learned potential PET-MAD-S choosing the steps, 2 runs (39 atoms): 361 to 436 s each on 32 vCPUs (AMD EPYC).", "single points of a molecule in VASP, in rev-vdW-DF2, optB88-vdW, BEEF-vdW (39 atoms): 687 s on 32 vCPUs (AMD EPYC).", "single points of a molecule in VASP, in r²SCAN+rVV10 (39 atoms): 349 s on 32 vCPUs (AMD EPYC).", "rev-vdW-DF2 relaxation of a molecule in VASP, with the learned potential PET-MAD-S choosing the steps (2 atoms): 160 s on 8 vCPUs (AMD EPYC).", "single points of a molecule in VASP, in rev-vdW-DF2, optB88-vdW, BEEF-vdW (2 atoms): 206 s on 8 vCPUs (AMD EPYC).", "single points of a molecule in VASP, in r²SCAN+rVV10 (2 atoms): 183 s on 8 vCPUs (AMD EPYC).", "search over packings with the learned potential PET-MAD-S and D3, 2 runs (50 to 54 atoms): 155 to 186 s each on 16 vCPUs (AMD EPYC, Intel Xeon).", "rev-vdW-DF2 relaxation in VASP, with the learned potential PET-MAD-S choosing the steps, 11 runs (12 to 50 atoms): 341 to 3,177 s each on 16 vCPUs (AMD EPYC, Intel Xeon).", "single points in VASP, in rev-vdW-DF2, optB88-vdW, BEEF-vdW, 5 runs (12 to 50 atoms): 939 to 2,211 s each on 16 vCPUs (AMD EPYC, Intel Xeon).", "single points in VASP, in r²SCAN+rVV10, 6 runs (12 to 104 atoms): 882 to 6,031 s each on 32 vCPUs (AMD EPYC, Intel Xeon).", "single points in VASP, in rev-vdW-DF2, with spin (50 atoms): 842 s on 16 vCPUs (Intel Xeon).", "search over packings with the learned potential PET-MAD-S and D3 (104 atoms): 778 s on 32 vCPUs (AMD EPYC).", "rev-vdW-DF2 relaxation in VASP, with the learned potential PET-MAD-S choosing the steps, 6 runs (54 to 104 atoms): 719 to 2,621 s each on 32 vCPUs (AMD EPYC, Intel Xeon).", "single points in VASP, in rev-vdW-DF2, optB88-vdW, BEEF-vdW, 3 runs (54 to 104 atoms): 1,208 to 1,851 s each on 32 vCPUs (AMD EPYC, Intel Xeon).", "single points in VASP, in rev-vdW-DF2, with spin, 2 runs (54 to 104 atoms): 461 to 660 s each on 32 vCPUs (AMD EPYC, Intel Xeon)."]}